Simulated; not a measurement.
{"formula": "Mg4As2O", "space_group": "I4/mmm", "property": "elastic stiffness", "method": {"name": "r²SCAN, from the stresses under strains of about 1% with the atoms relaxed, at 0 K", "program": "dft", "known_error": "In our tests of r²SCAN on semiconductors and insulators without moments, the bulk modulus was typically 6% from the measured one (167 crystals), and the shear modulus 4%, mostly too high (57)."}, "notes": ["The constants are the independent ones, in Voigt's notation, with x along a and y in the plane of a and b.", "The first three moduli are a polycrystal's, as Hill's means of Reuss's and Voigt's bounds, and they give the sound speeds and the Debye temperature. The hydrostatic bulk modulus is a single crystal's, in the limit of zero pressure. The minimum conductivity is Cahill's estimate of what vibrations alone would carry in the same solid fully disordered, at high temperature, and isn't the crystal's.", "An elastically stable crystal can still have unstable vibrations.", "The remaining notes are on the crystal's structure and ground state.", "The gap in r²SCAN is typically 20 to 30% too narrow, by our tests."], "values": {"bulk_modulus_GPa": 83.3, "shear_modulus_GPa": 54.5, "young_modulus_GPa": 134, "poisson_ratio": 0.23, "elastically_stable": true, "elastic_constants_GPa": {"C11": 166, "C12": 28.2, "C13": 53.7, "C33": 147, "C44": 53.1, "C66": 54.0}, "density_g_per_cm3": 3.8, "hydrostatic_bulk_modulus_GPa": 83.3, "bulk_modulus_bounds_GPa": [83.3, 83.3], "shear_modulus_bounds_GPa": [54.0, 54.9], "universal_anisotropy_index": 0.09, "bulk_over_shear_modulus": 1.53, "young_moduli_along_x_y_z_GPa": [146, 146, 118], "linear_compressibilities_along_x_y_z_per_TPa": [4.11, 4.11, 3.79], "longitudinal_sound_speed_km_per_s": 6.41, "transverse_sound_speed_km_per_s": 3.79, "mean_sound_speed_km_per_s": 4.2, "debye_temperature_K": 491, "minimum_lattice_thermal_conductivity_W_per_m_K": 1.2}, "structure": {"cell": {"a": 4.089, "c": 13.769}, "sites": [["Mg", "4c", 0, 0.5, 0], ["Mg", "4e", 0, 0, 0.168], ["As", "4e", 0, 0, 0.3602], ["O", "2a", 0, 0, 0]], "relaxed_in": "r²SCAN", "starting_structure": "a guess, made by putting other elements into another crystal's structure, and relaxing or resizing it with learned potentials"}, "ground_state": {"method": "r²SCAN", "program": "dft", "energy_above_hull_meV_per_atom": 88, "magnetic_order": "none"}, "run_times": {"this_property": ["r²SCAN relaxation in a fixed cell for the elastic constants, 4 runs (7 atoms, 147 k-points, 4 steps): 9 to 13 s each on 4 vCPUs (AMD EPYC), summing to 45 s."]}}